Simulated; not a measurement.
{"series": "Core-level shifts of N in anatase TiO₂", "what_changes": "its site, its partner and the charge", "about": "These values are gathered from the members' own records, and the series may have further members that aren't given here. A pair of members is compared in the methods that have both. The methods disagree on it if two put it in opposite orders, each by more than any stated margin, and it's otherwise too close to tell if one is within that margin. Signs are counted likewise. A percentage is null where the mean size is within the margin. Agreement between methods doesn't show that they're right.", "quantities": [{"quantity": "its N 1s shift, against the line of N_O(-1) in the same crystal, in eV", "methods_and_checks": ["Each is a ΔSCF shift in VASP, with a whole core hole, on r²SCAN's structure in a cell of 162 sites, and is positive for a higher binding energy. A small v is a vacancy. This method missed its lab check: r²SCAN's shifts of hosts' atoms were a mean 56% off those measured for the same bonds at surfaces, at interfaces and in films, mostly too large at charged defects and too small at neutral ones, and its shifts of guests were 89% off. That of Si–H in silicon had the wrong sign, and no metal's line was checked."], "members": [{"member": "F_O–N_O(0)", "note": "The N has 3 Ti at 1.89 to 1.92 Å.", "r²SCAN": 0.12, "HSE06": 0.14, "PBEsol": 0.1}, {"member": "N_O–H_i(0)", "note": "The N has 1 H at 1.03 Å, 3 Ti at 2.00 to 2.05 Å and 2 O at 2.53 Å.", "r²SCAN": 0.74, "HSE06": 0.78, "PBEsol": 0.59}, {"member": "N_O–N_O(+2)", "note": "The N has 1 N at 1.24 Å and 3 Ti at 1.99 to 2.73 Å.", "r²SCAN": 4.28, "HSE06": 4.47, "PBEsol": 3.98}], "agreement": {"margin": 0.1, "all methods": {"on_each_member's_sign": {"agree": 2, "disagree": 0, "too_close_to_tell": 1}, "on_each_pair's_order": {"agree": 3, "disagree": 0}}, "HSE06 against r²SCAN": {"on_each_member's_sign": {"agree": 3, "disagree": 0}, "on_each_pair's_order": {"agree": 3, "disagree": 0}, "mean_difference": 0.0833, "mean_absolute_difference_as_percent_of_the_mean_size": 4.9, "mean_absolute_difference_in_changes_between_members_as_percent_of_their_mean_size": 4.1}, "PBEsol against r²SCAN": {"on_each_member's_sign": {"agree": 2, "disagree": 0, "too_close_to_tell": 1}, "on_each_pair's_order": {"agree": 3, "disagree": 0}, "mean_difference": -0.157, "mean_absolute_difference_as_percent_of_the_mean_size": 9.1, "mean_absolute_difference_in_changes_between_members_as_percent_of_their_mean_size": 6.7}}}]}